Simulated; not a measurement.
{"material": "Fd-3m Bi₂Ru₂O₇(111) on Pmn2₁ Ag₃PS₄(010)", "family": "metals on semiconductors and insulators", "design": {"substrate": "Ag3PS4", "film": "Bi2Ru2O7", "fit": 1}, "method": "One abrupt interface between two stoichiometric slabs in vacuum, at 0 K, with the film strained to the substrate. Indices are on the axes of each space group's standard setting. Each crystal was relaxed beforehand in r²SCAN+rVV10 in VASP. The learned potential PET-MAD ranked its faces and endings, and with D3 chose the arrangement, and but for magnetic metals and some other magnets set the film's thinning and inner displacements and each slab's far face, which DFT holds as they are. r²SCAN+rVV10 in our DFT code (PAW, 480 eV, dipole correction) relaxed up to 6 Å on each side of the interface, and the same atoms of each slab alone, for up to three pairs of endings. The values are those of the pair with the highest work of separation less the cost of its two cuts, which is the potential's less what the bare slabs gain in DFT. Band edges are those of the unstrained bulk crystals in HSE06, plus any spin–orbit shift from r²SCAN in VASP, lined up by the atoms' potentials in each slab's middle, and followed to the interface along any field there.", "check_against_measurements": {"summary": "The barriers were compared with published measurements on 249 pairs, whatever face was measured and with a pair's two barriers related by its measured gap, and were 0.45 eV off for electrons and 0.53 for holes (root mean square), with the largest misses on wide gaps. Their differences between two substrates under one metal beat predicting none, though for electrons only narrowly without the gaps of over 5 eV, but those between two metals on one substrate didn't: they were 0.44 eV off against 0.38, though 70% of those measured at 0.2 eV or more had the right sign. The works were compared with those of 62 pairs, mostly from liquid drops on ceramics or glass and then raised by 28% (the median by which the solid metals' calculated surface energies exceed their liquids' measured surface tensions), and were 0.76 J/m² too high on average, most of all on nitrides, SiC and diamond, and their differences were worse than predicting none (1.04 against 0.54 J/m²). The dipole is unchecked. Where two metals' barriers were calculated to differ by 0.65 eV or more, the measured difference was typically a third of that, so a ranking of metals is the calculation's, and may not hold in real contacts. The 25 electron barriers that were calculated at 0.6 eV or less, with 1.5 eV or more for holes, were 0.5 eV too low on average. About a fifth of the library was added after this comparison: most of its magnets, ordered alloys and semimetals, every crystal of over 24 atoms, and those with Pr, Nd or a noble gas. Eleven electron barriers with those metals, seven of them Cr's, were then 0.77 eV off, or 0.43 without Cr on BN, which was 2.2 eV too low. Three more were stopped unfinished.", "properties": {"electron barrier": {"bar": "missed, with an error in a change of substrate of 0.63 eV, against a bar of 0.40 and 1.31 for predicting no change", "least_change_taken_as_resolved": "0.65 eV"}, "hole barrier": {"bar": "missed, with an error in a change of substrate of 0.80 eV, against a bar of 0.40 and 1.71 for predicting no change", "least_change_taken_as_resolved": "0.8 eV"}}, "failed": {"a barrier's change between two metals on one substrate": "an error of 0.44 eV, against a bar of 0.40 and 0.38 for predicting no change", "work of separation": "an error in a change of 1.04 J/m², against a bar of 0.45 and 0.54 for predicting no change"}}, "known_limit": "Against measurements of liquid metals on crystals with a gap, this method's works of separation did worse than predicting no change. They are those of ideal, clean faces, and can be many times the measured ones, above all on diamond, SiC and nitrides.", "warnings": ["Nothing tests how far the two crystals would react in time, or whether this interface could be grown. Other faces, endings or oxygen contents can give very different values."], "caution": "Some of these results are doubtful; see the notes after them.", "substrate": {"formula": "Ag3PS4", "space_group": "Pmn2_1", "lattice_lengths_A": [7.557, 6.855, 6.489], "face": "(010)", "cells_in_the_ending": 1, "outer_planes_before_relaxing": "S₂, Ag₂ at 0.3 Å, PS at 1.0 Å, Ag at 1.4 Å", "on_the_relaxed_bare_face": "each element's outermost atom lies at a depth of 0.0 Å for S, 1.0 Å for Ag and 1.0 Å for P", "hse06_gap_eV": 2.3, "r2scan_rvv10_gap_without_spin_orbit_coupling_eV": 1.55, "spin_orbit_coupling_included": true, "bare_ionisation_energy_eV": 6.17, "bare_electron_affinity_eV": 3.88}, "film": {"formula": "Bi2Ru2O7", "space_group": "Fd-3m", "lattice_lengths_A": [10.266, 10.266, 10.266], "face": "(111)", "cells_in_the_ending": 1, "outer_planes_before_relaxing": "O₃, BiRu₃ at 0.5 Å, O₃ at 0.9 Å, O₄ at 2.5 Å", "on_the_relaxed_bare_face": "each element's outermost atom lies at a depth of 0.0 Å for O, 0.1 Å for Bi and 0.4 Å for Ru", "note": "The lattice lengths are the unstrained crystal's, and the bare levels the strained film's.", "bare_work_function_eV": 3.77}, "fit": "2 cells of Bi₂Ru₂O₇(111) on 2 of Ag₃PS₄(010), with [10-1] along [100], in 98.1 Å² and 216 atoms; the film is strained by +4.1% and +3.2% in the plane and −1.8% along its normal", "values": {"electron_barrier_eV": 0.8, "hole_barrier_eV": 1.49, "work_of_separation_J_per_m2": 0.91, "shortest_distance_across_A": 2.24, "interface_dipole_eV": -0.91}, "standard_errors": {}, "definitions": {"electron_barrier_eV": "The substrate's conduction edge less the Fermi level.", "hole_barrier_eV": "The Fermi level less the substrate's valence edge.", "work_of_separation_J_per_m2": "The energy to part the interface into two relaxed slabs, with the film still strained.", "shortest_distance_across_A": "The shortest distance between an atom of the substrate and one of the film.", "interface_dipole_eV": "How far joining raises the film's levels against the substrate's, from where a common vacuum level puts them."}, "search": ["the learned potential PET-MAD, with D3's dispersion, relaxed 32 placings of 2 pairs of endings, and has a work of separation of 0.92 J/m² for this one", "Ag₃PS₄ ends, before relaxing and in one cell of its face, in S₂, Ag₂ at 0.3 Å, PS at 1.0 Å, Ag at 1.4 Å", "Bi₂Ru₂O₇ ends, before relaxing and in one cell of its face, in O₃, BiRu₃ at 0.5 Å, O₃ at 0.9 Å, O₄ at 2.5 Å"], "other_endings": ["in the same DFT with Bi₂Ru₂O₇ ending in O₄, Bi₃Ru at 1.0 Å, O₄ at 2.0 Å, which ranks 0.32 J/m² behind: electron barrier 1.63 eV, hole barrier 0.67 eV, dipole −0.29 eV and work of separation 0.59 J/m², with a bare work function of 5.22 eV for Bi₂Ru₂O₇ and O–Ag nearest across (its joined cell's furthest atom, of Bi, moved 0.78 Å; less sure, for a slab that may have changed form)"], "bonding": "shortest distance across 2.24 Å (O–Ag, the film's atom first); contacts within 1.17 times their covalent radii and 0.7 Å of both atoms' shortest: O–Ag 1.0 per nm² at 2.24 Å, Ru–S 4.1 per nm² at 2.30–2.38 Å", "structure": {"cell_A": [[0.0, 7.557, 0.0], [-12.977, 0.0, 0.0], [0.0, 0.0, 51.2]], "symbols": "S S Ag Ag P S Ag S S Ag S P Ag Ag S S S S Ag Ag P S Ag S S Ag S P Ag Ag S S S S Ag Ag P S Ag S S Ag S P Ag Ag S S S S Ag Ag P S Ag S S Ag S P Ag Ag S S S S Ag Ag P S Ag S S Ag S P Ag Ag S S S S Ag Ag P S Ag S S Ag S P Ag Ag S S S S Ag Ag P S Ag S S Ag S P Ag Ag S S S S Ag Ag P S Ag S S Ag S P Ag Ag S S O O O O Bi Bi Bi Ru O O O O O O O Bi Ru Ru Ru O O O O O O O Bi Bi Bi Ru O O O O O O O Bi Ru Ru Ru O O O O O O O Bi Bi Bi Ru O O O O O O O Bi Ru Ru Ru O O O O O O O Bi Bi Bi Ru O O O O O O O Bi Ru Ru Ru O O O", "substrate_atoms": 128, "positions_from_the_learned_potential_A": [[-0.43, 2.12, 6.82], [-0.43, 5.45, 6.82], [-2.63, 1.74, 7.79], [-2.64, 5.8, 7.81], [-6.31, 3.78, 7.86], [-4.26, 3.77, 7.86], [-0.17, 0.01, 8.28], [-4.0, 7.56, 8.87], [-0.71, 3.78, 9.75], [-3.37, 3.78, 10.25], [-1.02, 7.55, 10.69], [-3.07, 7.56, 10.71], [-6.16, 2.18, 11.36], [-6.16, 5.37, 11.37], [-3.71, 1.68, 11.72], [-3.71, 5.88, 11.72], [-0.47, 2.1, 13.85], [-0.47, 5.45, 13.85], [-2.91, 1.69, 14.17], [-2.91, 5.87, 14.17], [-6.32, 3.78, 14.88], [-4.28, 3.78, 14.89], [-0.02, 0.0, 15.21], [-3.94, 0.0, 15.69], [-0.7, 3.78, 16.74], [-3.27, 3.78, 17.22], [-1.04, 0.0, 17.54], [-3.08, 0.0, 17.55], [-6.15, 2.09, 18.26], [-6.15, 5.47, 18.26], [-3.71, 1.68, 18.58], [-3.71, 5.88, 18.58], [-0.47, 2.1, 20.71], [-0.47, 5.45, 20.71], [-2.91, 1.69, 21.02], [-2.91, 5.87, 21.02], [-6.32, 3.78, 21.73], [-4.28, 3.78, 21.75], [-0.02, 0.0, 22.07], [-3.94, 0.0, 22.55], [-0.7, 3.78, 23.59], [-3.27, 3.78, 24.07], [-1.04, 0.0, 24.39], [-3.08, 0.0, 24.41], [-6.15, 2.09, 25.11], [-6.15, 5.47, 25.11], [-3.71, 1.68, 25.43], [-3.71, 5.88, 25.43], [-0.47, 2.1, 27.56], [-0.47, 5.45, 27.56], [-2.91, 1.61, 27.86], [-2.92, 5.97, 27.86], [-6.3, 3.78, 28.55], [-4.25, 3.78, 28.55], [-0.15, 0.0, 29.14], [-3.83, 0.02, 29.55], [-0.69, 3.79, 30.42], [-3.29, 3.74, 30.86], [-0.99, 7.35, 31.76], [-3.05, 7.52, 31.46], [-6.07, 2.62, 32.11], [-6.25, 5.8, 31.64], [-3.64, 1.72, 32.35], [-3.85, 5.79, 32.28], [-6.92, 2.12, 6.82], [-6.92, 5.45, 6.82], [-9.12, 1.74, 7.79], [-9.13, 5.8, 7.81], [-12.8, 3.78, 7.86], [-10.75, 3.77, 7.86], [-6.66, 0.01, 8.28], [-10.49, 7.56, 8.87], [-7.2, 3.78, 9.75], [-9.86, 3.78, 10.25], [-7.51, 7.55, 10.69], [-9.56, 7.56, 10.71], [-12.65, 2.18, 11.36], [-12.65, 5.37, 11.37], [-10.2, 1.68, 11.72], [-10.2, 5.88, 11.72], [-6.96, 2.1, 13.85], [-6.96, 5.45, 13.85], [-9.4, 1.69, 14.17], [-9.4, 5.87, 14.17], [-12.81, 3.78, 14.88], [-10.77, 3.78, 14.89], [-6.51, 0.0, 15.21], [-10.43, 0.0, 15.69], [-7.19, 3.78, 16.74], [-9.75, 3.78, 17.22], [-7.53, 0.0, 17.54], [-9.57, 0.0, 17.55], [-12.64, 2.09, 18.26], [-12.64, 5.47, 18.26], [-10.2, 1.68, 18.58], [-10.2, 5.88, 18.58], [-6.96, 2.1, 20.71], [-6.96, 5.45, 20.71], [-9.4, 1.69, 21.02], [-9.4, 5.87, 21.02], [-12.81, 3.78, 21.73], [-10.77, 3.78, 21.75], [-6.51, 0.0, 22.07], [-10.43, 0.0, 22.55], [-7.19, 3.78, 23.59], [-9.75, 3.78, 24.07], [-7.53, 0.0, 24.39], [-9.57, 0.0, 24.41], [-12.64, 2.09, 25.11], [-12.64, 5.47, 25.11], [-10.2, 1.68, 25.43], [-10.2, 5.88, 25.43], [-6.96, 2.1, 27.56], [-6.96, 5.45, 27.56], [-9.41, 1.52, 27.88], [-9.4, 6.0, 27.88], [-12.8, 3.78, 28.53], [-10.75, 3.77, 28.41], [-6.45, 7.52, 28.91], [-10.49, 7.53, 29.54], [-7.2, 3.86, 30.42], [-9.75, 3.77, 30.65], [-7.52, 0.34, 31.23], [-9.55, 0.07, 31.38], [-12.65, 1.87, 31.53], [-12.2, 5.4, 31.49], [-10.25, 1.88, 32.23], [-9.94, 5.73, 32.3], [-8.13, 1.35, 44.38], [-5.59, 7.5, 44.25], [-8.0, 6.03, 44.29], [-5.41, 3.93, 44.03], [-4.56, 1.77, 43.53], [-4.27, 5.71, 43.29], [-7.36, 4.23, 43.28], [-7.37, 0.07, 43.42], [-3.36, 0.14, 42.64], [-6.33, 5.99, 42.3], [-8.75, 7.54, 42.17], [-6.34, 1.49, 42.32], [-6.6, 3.79, 40.75], [-4.17, 2.24, 40.82], [-4.15, 5.3, 40.93], [-3.24, 0.2, 40.46], [-6.1, 5.58, 40.36], [-6.16, 1.96, 40.38], [-2.8, 3.77, 40.4], [-5.43, 0.01, 39.97], [-8.02, 1.44, 39.86], [-8.05, 6.03, 39.87], [-5.93, 5.25, 38.47], [-3.33, 3.9, 38.54], [-5.89, 2.27, 38.49], [-2.81, 7.54, 38.04], [-8.4, 1.8, 37.64], [-8.16, 5.61, 37.48], [-4.98, 0.14, 37.31], [-5.03, 3.77, 37.52], [-7.19, 0.09, 36.54], [-4.14, 2.18, 36.6], [-6.79, 3.81, 36.58], [-4.09, 5.32, 36.59], [-4.52, 7.54, 35.07], [-8.42, 2.27, 34.85], [-8.46, 5.23, 35.05], [-7.31, 0.39, 34.45], [-3.83, 1.86, 34.68], [-3.98, 5.6, 34.65], [-7.11, 3.85, 34.71], [-3.19, 3.77, 34.41], [-5.78, 5.09, 34.3], [-5.86, 2.25, 34.31], [-1.64, 5.12, 44.38], [-12.08, 3.72, 44.25], [-1.51, 2.25, 44.29], [-11.9, 0.15, 44.03], [-11.05, 5.55, 43.53], [-10.76, 1.93, 43.29], [-0.87, 0.46, 43.28], [-0.88, 3.85, 43.42], [-9.85, 3.92, 42.64], [-12.82, 2.21, 42.3], [-2.26, 3.76, 42.17], [-12.83, 5.27, 42.32], [-0.12, 0.01, 40.75], [-10.66, 6.02, 40.82], [-10.64, 1.52, 40.93], [-9.73, 3.98, 40.46], [-12.59, 1.81, 40.36], [-12.65, 5.74, 40.38], [-9.29, 7.55, 40.4], [-11.91, 3.79, 39.97], [-1.53, 5.22, 39.86], [-1.56, 2.25, 39.87], [-12.42, 1.46, 38.46], [-9.78, 0.09, 38.51], [-12.36, 6.11, 38.51], [-9.36, 3.82, 38.05], [-1.93, 5.53, 37.6], [-1.6, 1.76, 37.42], [-11.45, 3.86, 37.17], [-11.52, 7.55, 37.52], [-0.72, 3.77, 36.36], [-10.63, 5.96, 36.58], [-0.27, 0.05, 36.52], [-10.62, 1.61, 36.58], [-10.96, 3.79, 34.98], [-1.94, 6.01, 34.87], [-1.98, 1.36, 35.05], [-0.94, 4.17, 34.32], [-10.33, 5.74, 34.64], [-10.44, 1.81, 34.61], [-0.56, 0.03, 34.63], [-9.63, 0.03, 34.51], [-12.23, 1.31, 34.27], [-12.32, 6.05, 34.3]], "relaxed_positions_A": [[-0.43, 2.12, 6.82], [-0.43, 5.45, 6.82], [-2.63, 1.74, 7.79], [-2.64, 5.8, 7.81], [-6.31, 3.78, 7.86], [-4.26, 3.77, 7.86], [-0.17, 0.01, 8.28], [-4.0, 7.56, 8.87], [-0.71, 3.78, 9.75], [-3.37, 3.78, 10.25], [-1.02, 7.55, 10.69], [-3.07, 7.56, 10.71], [-6.16, 2.18, 11.36], [-6.16, 5.37, 11.37], [-3.71, 1.68, 11.72], [-3.71, 5.88, 11.72], [-0.47, 2.1, 13.85], [-0.47, 5.45, 13.85], [-2.91, 1.69, 14.17], [-2.91, 5.87, 14.17], [-6.32, 3.78, 14.88], [-4.28, 3.78, 14.89], [-0.02, 0.0, 15.21], [-3.94, 0.0, 15.69], [-0.7, 3.78, 16.74], [-3.27, 3.78, 17.22], [-1.04, 0.0, 17.54], [-3.08, 0.0, 17.55], [-6.15, 2.09, 18.26], [-6.15, 5.47, 18.26], [-3.71, 1.68, 18.58], [-3.71, 5.88, 18.58], [-0.47, 2.1, 20.71], [-0.47, 5.45, 20.71], [-2.91, 1.69, 21.02], [-2.91, 5.87, 21.02], [-6.32, 3.78, 21.73], [-4.28, 3.78, 21.75], [-0.02, 0.0, 22.07], [-3.94, 0.0, 22.55], [-0.7, 3.78, 23.59], [-3.27, 3.78, 24.07], [-1.04, 0.0, 24.39], [-3.08, 0.0, 24.41], [-6.15, 2.09, 25.11], [-6.15, 5.47, 25.11], [-3.71, 1.68, 25.43], [-3.71, 5.88, 25.43], [-0.47, 2.1, 27.56], [-0.47, 5.45, 27.56], [-2.9, 1.67, 27.88], [-2.9, 5.91, 27.89], [-6.3, 3.78, 28.57], [-4.26, 3.79, 28.59], [-0.06, -0.0, 29.1], [-3.89, 0.02, 29.45], [-0.67, 3.8, 30.41], [-3.22, 3.73, 30.93], [-1.03, 7.42, 31.59], [-3.1, 7.52, 31.36], [-6.12, 2.56, 32.08], [-6.32, 5.68, 31.88], [-3.71, 1.69, 32.31], [-3.82, 5.79, 32.23], [-6.92, 2.12, 6.82], [-6.92, 5.45, 6.82], [-9.12, 1.74, 7.79], [-9.13, 5.8, 7.81], [-12.8, 3.78, 7.86], [-10.75, 3.77, 7.86], [-6.66, 0.01, 8.28], [-10.49, 7.56, 8.87], [-7.2, 3.78, 9.75], [-9.86, 3.78, 10.25], [-7.51, 7.55, 10.69], [-9.56, 7.56, 10.71], [-12.65, 2.18, 11.36], [-12.65, 5.37, 11.37], [-10.2, 1.68, 11.72], [-10.2, 5.88, 11.72], [-6.96, 2.1, 13.85], [-6.96, 5.45, 13.85], [-9.4, 1.69, 14.17], [-9.4, 5.87, 14.17], [-12.81, 3.78, 14.88], [-10.77, 3.78, 14.89], [-6.51, 0.0, 15.21], [-10.43, 0.0, 15.69], [-7.19, 3.78, 16.74], [-9.75, 3.78, 17.22], [-7.53, 0.0, 17.54], [-9.57, 0.0, 17.55], [-12.64, 2.09, 18.26], [-12.64, 5.47, 18.26], [-10.2, 1.68, 18.58], [-10.2, 5.88, 18.58], [-6.96, 2.1, 20.71], [-6.96, 5.45, 20.71], [-9.4, 1.69, 21.02], [-9.4, 5.87, 21.02], [-12.81, 3.78, 21.73], [-10.77, 3.78, 21.75], [-6.51, 0.0, 22.07], [-10.43, 0.0, 22.55], [-7.19, 3.78, 23.59], [-9.75, 3.78, 24.07], [-7.53, 0.0, 24.39], [-9.57, 0.0, 24.41], [-12.64, 2.09, 25.11], [-12.64, 5.47, 25.11], [-10.2, 1.68, 25.43], [-10.2, 5.88, 25.43], [-6.96, 2.1, 27.56], [-6.96, 5.45, 27.56], [-9.4, 1.5, 27.95], [-9.39, 5.99, 27.94], [-12.79, 3.78, 28.53], [-10.75, 3.76, 28.34], [-6.5, 7.54, 28.92], [-10.45, 7.51, 29.62], [-7.22, 3.85, 30.4], [-9.77, 3.76, 30.58], [-7.5, 0.24, 31.25], [-9.54, 0.02, 31.53], [-12.58, 1.88, 31.56], [-12.34, 5.45, 31.71], [-10.23, 1.95, 32.26], [-9.97, 5.55, 32.32], [-8.06, 1.31, 44.38], [-5.53, 7.47, 44.24], [-7.93, 6.0, 44.28], [-5.34, 3.9, 44.03], [-4.49, 1.74, 43.52], [-4.21, 5.68, 43.28], [-7.29, 4.2, 43.28], [-7.31, 0.04, 43.41], [-3.29, 0.11, 42.63], [-6.27, 5.96, 42.29], [-8.68, 7.51, 42.16], [-6.28, 1.46, 42.31], [-6.54, 3.76, 40.74], [-4.1, 2.21, 40.82], [-4.09, 5.27, 40.92], [-3.17, 0.17, 40.45], [-6.03, 5.55, 40.35], [-6.09, 1.93, 40.37], [-2.74, 3.74, 40.39], [-5.36, -0.02, 39.96], [-7.95, 1.41, 39.86], [-7.98, 6.0, 39.86], [-5.76, 5.25, 38.47], [-3.22, 3.73, 38.5], [-5.92, 2.3, 38.47], [-2.8, 7.56, 38.03], [-8.09, 1.96, 37.62], [-8.39, 5.77, 37.5], [-4.92, -0.2, 37.3], [-4.98, 3.77, 37.5], [-7.17, 0.1, 36.56], [-4.02, 2.2, 36.58], [-6.72, 3.73, 36.56], [-4.13, 5.3, 36.51], [-4.45, 7.53, 35.04], [-8.4, 2.26, 34.87], [-8.44, 5.2, 34.99], [-7.33, 0.35, 34.45], [-3.82, 1.85, 34.67], [-3.93, 5.62, 34.6], [-7.06, 3.84, 34.72], [-3.15, 3.77, 34.36], [-5.75, 5.12, 34.27], [-5.84, 2.29, 34.29], [-1.57, 5.09, 44.38], [-12.01, 3.69, 44.24], [-1.44, 2.22, 44.28], [-11.83, 0.12, 44.03], [-10.98, 5.52, 43.52], [-10.69, 1.9, 43.28], [-0.8, 0.43, 43.28], [-0.82, 3.82, 43.41], [-9.78, 3.89, 42.63], [-12.75, 2.18, 42.29], [-2.2, 3.73, 42.16], [-12.76, 5.24, 42.31], [-0.05, -0.02, 40.74], [-10.59, 5.99, 40.82], [-10.58, 1.49, 40.92], [-9.66, 3.94, 40.45], [-12.52, 1.78, 40.35], [-12.58, 5.71, 40.37], [-9.23, 7.52, 40.39], [-11.85, 3.76, 39.96], [-1.46, 5.19, 39.86], [-1.49, 2.22, 39.86], [-12.24, 1.39, 38.51], [-9.7, -0.07, 38.49], [-12.42, 6.06, 38.45], [-9.34, 3.83, 38.05], [-1.58, 5.69, 37.61], [-1.85, 1.94, 37.42], [-11.41, 3.66, 37.2], [-11.48, 7.55, 37.49], [-0.71, 3.84, 36.38], [-10.56, 5.94, 36.56], [-0.22, -0.06, 36.51], [-10.6, 1.54, 36.52], [-10.92, 3.74, 35.04], [-1.9, 6.04, 34.83], [-1.94, 1.4, 35.06], [-0.92, 4.15, 34.32], [-10.3, 5.66, 34.6], [-10.4, 1.81, 34.58], [-0.54, 0.02, 34.66], [-9.59, -0.01, 34.36], [-12.17, 1.24, 34.31], [-12.33, 6.0, 34.23]], "largest_force_eV_per_A": 0.068}, "notes_on_the_results": {"warnings": ["In the joined cell, through much of the slab of Bi₂Ru₂O₇, some distances between neighbours have changed by about 0.3 Å beyond any strain, so it may no longer have the structure that is named."]}, "run_times": ["structure search with the learned potential PET-MAD and D3 (216 atoms): 721 s on 16 vCPUs (AMD EPYC).", "r²SCAN+rVV10 potentials and edges of a bulk crystal in our DFT code (16 atoms): 18 s on 16 vCPUs (Intel Xeon).", "HSE06 band edges of a bulk crystal in our DFT code (16 atoms): 8 s on 16 vCPUs (AMD EPYC).", "r²SCAN+rVV10 relaxation of a slab in our DFT code, 5 runs (88 to 216 atoms): 168 to 2,992 s each on 16 vCPUs (AMD EPYC).", "r²SCAN+rVV10 single point of a slab in our DFT code, 2 runs (216 atoms): 342 to 691 s each on 60 vCPUs (AMD EPYC, Intel Xeon).", "r²SCAN+rVV10 single point of a slab in our DFT code, 3 runs (88 to 128 atoms): 96 to 261 s each on 16 vCPUs (AMD EPYC)."]}